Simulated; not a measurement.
{"formula": "La6TcBr10", "space_group": "P-1", "property": "band gap", "method": {"name": "HSE06, without phonons or spin–orbit coupling", "program": "dft", "known_error": "We have no test on such magnets, and in our tests on 44 magnetic insulators of 3d metals HSE06 missed the measured gap by 0.7 eV on average."}, "notes": ["Whether the gap is direct is judged in the zone of the magnetic cell, which is twice as large as the crystal's primitive cell and folds its bands.", "An atomic sphere holds only a third to three quarters of a 4d or 5d ion's spin.", "The remaining notes are on the crystal's structure and ground state.", "r²SCAN+rVV10 can choose the wrong magnetic order, or give one to a crystal that really has none."], "values": {"band_gap_eV": 0.9, "gap_type": "indirect", "least_direct_gap_eV": 0.93, "sizes_of_the_largest_moments_within_atomic_spheres_μB": {"Tc": 0.26, "La": 0.15}}, "structure": {"cell": {"a": 7.716, "b": 9.513, "c": 9.613, "alpha": 111.59, "beta": 108.01, "gamma": 97.4}, "sites": [["La", "2i", 0.0111, 0.8871, 0.6851], ["La", "2i", 0.1286, 0.7521, 0.0443], ["La", "2i", 0.3783, 0.1982, 0.1527], ["Tc", "1a", 0, 0, 0], ["Br", "2i", 0.1024, 0.8365, 0.3724], ["Br", "2i", 0.1822, 0.6247, 0.723], ["Br", "2i", 0.266, 0.4593, 0.0727], ["Br", "2i", 0.3935, 0.291, 0.4865], ["Br", "2i", 0.4426, 0.0761, 0.8233]], "relaxed_in": "r²SCAN+rVV10", "starting_structure": "a guess, made by putting other elements into another crystal's structure, and relaxing or resizing it with learned potentials"}, "ground_state": {"method": "r²SCAN+rVV10", "program": "dft", "energy_above_hull_meV_per_atom": 0, "band_gap_eV": 0.6, "magnetic_order": "antiferromagnetic"}, "run_times": {"this_property": ["HSE06 single point with band energies, 2 runs (34 atoms, 6 k-points, bands at 6 k-points, spin-polarised): 2.6 min each on 32 vCPUs (Intel Xeon).", "PBEsol+U single point, 4 runs (34 atoms, 4 k-points, spin-polarised): 37 to 74 s each on 4 vCPUs (Intel Xeon), summing to 3.8 min.", "PBEsol+U search for the lowest filling of the orbitals (34 atoms, 4 k-points, spin-polarised, light settings): 24 s on 4 vCPUs (AMD EPYC).", "Together these used 3.0 vCPU-hours."]}}